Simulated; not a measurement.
{"property": "how strain changes a point defect's energies", "host": "monoclinic HfO2", "formula": "HfO2", "defect": "Sc on a site of Hf paired with a vacancy of O", "symbol": "Sc_Hf–v_O", "method": "Plane-wave PAW DFT, in a supercell of 144 sites with one k-point away from Γ, Gaussian smearing of 0.01 eV and no symmetry, at 0 K and without vibrations, dispersion or spin–orbit coupling. Each charge starts from its own lowest site, structure and spin, which a search of many sites, rebonded shapes and random moves had found in r²SCAN and HSE06, without strain and with an older build. HSE06 relaxed the atoms to 0.005 eV/Å without strain, and to 0.01 at each strain of the series. DD-r²SCAN and r²SCAN each moved the atoms again, without strain. Each method has its own lattice and elastic constants, and its cutoff's middle is 510 eV in HSE06, 570 eV in DD-r²SCAN and 570 eV in r²SCAN. DD-r²SCAN is a dielectric-dependent global hybrid on r²SCAN, whose 22.0% of exact exchange is the inverse of r²SCAN's optical permittivity. Each relaxed cell was searched for lower electronic states, with an open shell's net spin held. A strained one starts from the unstrained structure and magnetic order, so another form may come lower under strain. Dipoles come from the stress less the perfect supercell's, averaged over the defect's own symmetry. Charged formation energies have Kumagai and Oba's correction, with r²SCAN's static permittivity and its slope in the strain. Their dipoles take the band edge's own slope, in place of the program's estimated offset.", "known_error": "Against measurements, and as a share of their mean size, HSE06 missed the volumes of 12 dopants in Si, Ge, GaAs and diamond by 20% on average, the pressure shifts of 16 levels in Si, Ge, GaAs and InP by 19%, and the traceless dipoles of 6 defects in Si and diamond by 26%, with every clear sign right. Most of those levels' shifts are largely the band's own. No other host was checked, and so no oxide or nitride.", "definitions": "Strain and stress are positive in tension. The conventional cell's a lies along x and its b in the plane of x and y, and tensors are listed as xx, yy, zz, yz, xz and xy. The elastic dipole is minus the formation energy's slope in the strain, with the atoms' chemical potentials fixed. The relaxation volume is that energy's slope in the pressure, where 1 Å³ is 6.24 meV/GPa. It's the crystal's change of volume at a fixed number of sites. An atom's listed neighbours are only its nearest, and may leave out bonds that are over about a tenth longer. So these volumes and the series leave out the new site that a vacancy's atom may take elsewhere, which its formation volume and enthalpy would include. A charged defect's values depend on where its electrons go, and have the Fermi level tied to the valence band's top unless they name the conduction band. Where a strain splits either edge, dipoles and slopes take its mean, while the series takes the highest valence state and the lowest conduction one. Under biaxial strain the crystal is a film on the named plane with a free face, and under uniaxial stress a bar along the named direction with free sides, both by linear elasticity. The values hold only for the printed form and its copies under the host's symmetry. Any form on an unlike site or along an unlike bond wasn't strained, though it can lie close in energy and have slopes of the other sign.", "notes": ["By the search it can also take the charge -2 and +2, at which it wasn't strained.", "All the methods share a supercell and k-point that needn't have the host's symmetry. Where an unpaired electron has nearly equal orbitals to choose from, that can pick one or turn the dipole."], "host_crystal": {"space_group": "P2_1/c", "a_b_c_Å": {"HSE06": [5.127, 5.174, 5.302], "DD-r²SCAN": [5.102, 5.164, 5.274], "r²SCAN": [5.113, 5.182, 5.295]}, "β_in_HSE06_degrees": 99.6, "volume_per_atom_Å3": {"HSE06": 11.56, "DD-r²SCAN": 11.42, "r²SCAN": 11.53}, "bulk_modulus_GPa": {"HSE06": 209, "DD-r²SCAN": 202, "r²SCAN": 195}, "elastic_constants_in_HSE06_GPa": {"C11": 358, "C12": 180, "C13": 107, "C15": 45, "C22": 421, "C23": 174, "C25": -9, "C33": 305, "C35": 2, "C44": 97, "C46": -11, "C55": 101, "C66": 141}, "band_gap_eV": {"HSE06": 5.72, "DD-r²SCAN": 6.59, "r²SCAN": 4.59}, "gap_under_pressure_meV_per_GPa": {"HSE06": 0.4, "DD-r²SCAN": 7.8, "r²SCAN": 5.4}, "dipole_to_add_per_unit_charge_for_the_conduction_band_in_HSE06_eV": [0.9, 1.7, -2.1, 0.0, -2.7, 0.0]}, "states": [{"charge": 1, "net_spin_μB": 0, "structure_in_HSE06": {"point_group_within_0.1_Å": "1", "in_words": "One Sc has 6 O at 2.05 to 2.24 Å, and lies 0.23 Å from a site of Hf, which in the perfect crystal has 7 neighbours at a mean 2.15 Å. A site of O, which in the perfect crystal has 3 neighbours at a mean 2.08 Å, is empty, with 2 Hf at 2.27 to 2.29 Å and 1 Sc at 2.29 Å from its middle. The host's other largest moves are O by 0.40 Å.", "nearest_atoms_Å": ["Sc -0.97 0.59 -0.16", "O -2.38 1.65 0.88", "O 0.45 1.89 -0.88", "O -1.44 -0.96 -1.53", "O -1.95 1.58 -1.78", "O 0.01 1.08 1.66", "O 2.90 -1.02 0.95", "O -1.86 -1.06 1.08", "Hf 2.26 -2.27 -0.65", "Hf 1.71 0.17 2.20"]}, "Bader_charges_and_volumes_in_HSE06": "Sc +2.15 e and 9.0 Å³; the perfect host's Hf +2.77 e and 9.8 Å³; the perfect host's O -1.39 e and 12.5 Å³", "elastic_dipole_eV": {"HSE06": [-1.9, -0.9, -0.2, 0.0, 0.6, -3.6], "DD-r²SCAN": [-2.0, -1.0, -0.5, 0.0, 0.7, -3.7], "r²SCAN": [-1.7, -0.8, -0.4, 0.0, 0.6, -3.4]}, "relaxation_volume_Å3": {"HSE06": -0.9, "DD-r²SCAN": -1.1, "r²SCAN": -0.9}, "relaxation_volume_with_the_Fermi_level_at_the_conduction_band_Å3": {"HSE06": -0.8, "DD-r²SCAN": 0.2, "r²SCAN": -0.1}, "slopes_of_the_formation_energy": {"meV_per_%_of_biaxial_strain": {"(0 0 1)": {"HSE06": 28, "DD-r²SCAN": 28, "r²SCAN": 23}}, "meV_per_%_of_strain_under_uniaxial_stress": {"[1 0 0]": {"HSE06": 19, "DD-r²SCAN": 20, "r²SCAN": 17}}}}, {"charge": 0, "net_spin_μB": 1, "structure_in_HSE06": {"point_group_within_0.04_Å": "1", "in_words": "One Sc has 6 O at 2.04 to 2.22 Å, and lies on a site of Hf, which in the perfect crystal has 7 neighbours at a mean 2.15 Å. A site of O, which in the perfect crystal has 3 neighbours at a mean 2.08 Å, is empty, with 2 Hf at 2.14 to 2.19 Å and 1 Sc at 2.16 Å from its middle. The largest moments, in μB, are 0.31 on Hf, 0.25 on Hf and 0.16 on Sc.", "nearest_atoms_Å": ["Sc 0.62 -0.80 -0.38", "O -1.18 -1.75 -0.58", "O -0.23 0.05 -2.11", "Hf -2.42 1.92 0.10", "O 1.25 -2.22 1.10", "O 1.68 -2.27 -1.54", "Hf 0.14 1.48 2.33", "O 2.18 0.41 -1.33", "O 1.56 0.35 1.28"]}, "Bader_charges_and_volumes_in_HSE06": "Sc +2.12 e and 9.2 Å³", "elastic_dipole_eV": {"HSE06": [-1.5, -3.2, -2.4, -0.1, -0.4, -1.7], "DD-r²SCAN": [-1.1, -3.3, -1.6, -0.1, -0.6, -1.5], "r²SCAN": [-1.1, -3.0, -1.6, -0.2, -0.5, -1.5]}, "relaxation_volume_Å3": {"HSE06": -1.6, "DD-r²SCAN": -1.1, "r²SCAN": -1.1}, "slopes_of_the_formation_energy": {"meV_per_%_of_biaxial_strain": {"(0 0 1)": {"HSE06": 23, "DD-r²SCAN": 26, "r²SCAN": 24}}, "meV_per_%_of_strain_under_uniaxial_stress": {"[1 0 0]": {"HSE06": -2, "DD-r²SCAN": -6, "r²SCAN": -5}}}}, {"charge": -1, "net_spin_μB": 0, "structure_in_HSE06": {"point_group_within_0.1_Å": "1", "in_words": "One Sc has 6 O at 2.05 to 2.31 Å, and lies on a site of Hf, which in the perfect crystal has 7 neighbours at a mean 2.15 Å. A site of O, which in the perfect crystal has 4 neighbours at a mean 2.20 Å, is empty, with 3 Hf at 2.12 to 2.22 Å and 1 Sc at 2.26 Å from its middle.", "nearest_atoms_Å": ["Sc 0.56 0.78 -0.60", "O 1.71 2.29 -1.35", "O 2.26 -0.34 -0.29", "Hf 0.06 -2.24 2.00", "Hf -2.11 0.33 1.56", "O 1.28 1.45 1.30", "O -0.15 -0.72 -1.99", "O -1.07 1.87 0.40", "Hf -1.69 -1.79 -1.02", "O -0.63 1.84 -2.27"]}, "Bader_charges_and_volumes_in_HSE06": "Sc +2.11 e and 9.0 Å³", "elastic_dipole_eV": {"HSE06": [2.4, -2.5, -3.6, -0.7, -0.7, 0.6], "DD-r²SCAN": [2.9, -2.7, -2.6, -0.7, -0.9, 0.6], "r²SCAN": [2.7, -2.5, -3.0, -0.7, -0.8, 0.6]}, "relaxation_volume_Å3": {"HSE06": -0.7, "DD-r²SCAN": 0.0, "r²SCAN": -0.3}, "relaxation_volume_with_the_Fermi_level_at_the_conduction_band_Å3": {"HSE06": -0.8, "DD-r²SCAN": -1.3, "r²SCAN": -1.2}, "slopes_of_the_formation_energy": {"meV_per_%_of_biaxial_strain": {"(0 0 1)": {"HSE06": -34, "DD-r²SCAN": -31, "r²SCAN": -33}}, "meV_per_%_of_strain_under_uniaxial_stress": {"[1 0 0]": {"HSE06": -41, "DD-r²SCAN": -47, "r²SCAN": -43}}}}], "levels": [{"transition": "(+1/0)", "notes": ["These charges' lowest forms are different centres, on unlike sites, along unlike axes or with their parts exchanged. So this level and its shifts hold only if the defect can move from one to the other."], "above_the_valence_band_eV": {"HSE06": 4.04, "DD-r²SCAN": 4.44, "r²SCAN": 3.23}, "growth_of_its_distance_from_the_valence_band_meV_per_GPa": {"HSE06": -5, "DD-r²SCAN": 0, "r²SCAN": -1}, "growth_of_its_distance_from_the_conduction_band_meV_per_GPa": {"HSE06": 5, "DD-r²SCAN": 8, "r²SCAN": 7}}, {"transition": "(0/-1)", "notes": ["These charges' lowest forms are different centres, on unlike sites, along unlike axes or with their parts exchanged. So this level and its shifts hold only if the defect can move from one to the other."], "above_the_valence_band_eV": {"HSE06": 4.53, "DD-r²SCAN": 5.09, "r²SCAN": 3.79}, "growth_of_its_distance_from_the_valence_band_meV_per_GPa": {"HSE06": 5, "DD-r²SCAN": 6, "r²SCAN": 5}, "growth_of_its_distance_from_the_conduction_band_meV_per_GPa": {"HSE06": -5, "DD-r²SCAN": 1, "r²SCAN": 0}}], "agreement_of_the_methods": "Each of the defect's volumes and slopes has 3 methods. Of the 14 that aren't close to zero, they differ on the sign of 3 (the volume of the charge +1 at the conduction band, the shift of (+1/0) from the valence band and the shift of (0/-1) from the conduction band), and their range is a median 27% of the largest size. They differ on the order of the charges' volumes.", "series_in_HSE06": {"hydrostatic_pressure": {"volume_change_%": [-1.5, 0.0, 1.5], "pressure_GPa": [3.05, 0.0, -3.16], "band_gap_eV": [5.732, 5.718, 5.723], "charge_+1": {"change_in_formation_energy_meV": [-21, 0, 8], "the_same_at_the_conduction_band_meV": [-8, 0, 13], "mean_distance_from_Sc_to_its_6_nearest_O_Å": [2.109, 2.121, 2.132], "mean_distance_from_an_empty_site_of_O_to_its_neighbours_Å": [2.271, 2.284, 2.299]}, "charge_0": {"change_in_formation_energy_meV": [-29, 0, 31], "mean_distance_from_Sc_to_its_6_nearest_O_Å": [2.136, 2.145, 2.155], "mean_distance_from_an_empty_site_of_O_to_its_neighbours_Å": [2.15, 2.164, 2.181]}, "charge_-1": {"change_in_formation_energy_meV": [-11, 0, 16], "mean_distance_from_Sc_to_its_5_nearest_O_Å": [2.113, 2.121, 2.129], "mean_distance_from_an_empty_site_of_O_to_its_neighbours_Å": [2.167, 2.183, 2.2]}, "(+1/0)_between_different_centres_above_the_valence_band_eV": [4.037, 4.045, 4.068], "(0/-1)_between_different_centres_above_the_valence_band_eV": [4.548, 4.531, 4.515]}, "biaxial_strain_on_(0 0 1)": {"strain_%": [-2.0, -1.0, 0.0, 1.0, 2.0], "stress_GPa": [-8.91, -4.41, 0.0, 4.24, 8.28], "volume_change_per_unit_strain": 1.08, "band_gap_eV": [5.882, 5.782, 5.718, 5.67, 5.63], "rise_of_the_valence_top_beyond_its_mean_slope_meV": [-37, -8, 0, -7, -28], "charge_+1": {"change_in_formation_energy_meV": [-124, -44, 0, 14, -1], "the_same_at_the_conduction_band_meV": [40, 19, 0, -35, -90], "mean_distance_from_Sc_to_its_6_nearest_O_Å": [2.106, 2.113, 2.121, 2.128, 2.136], "mean_distance_from_an_empty_site_of_O_to_its_neighbours_Å": [2.254, 2.269, 2.284, 2.299, 2.314]}, "charge_0": {"change_in_formation_energy_meV": [-75, -30, 0, 15, 15], "mean_distance_from_Sc_to_its_6_nearest_O_Å": [2.134, 2.14, 2.145, 2.151, 2.157], "mean_distance_from_an_empty_site_of_O_to_its_neighbours_Å": [2.127, 2.145, 2.164, 2.183, 2.201]}, "charge_-1": {"change_in_formation_energy_meV": [57, 31, 0, -37, -81], "mean_distance_from_Sc_to_its_5_nearest_O_Å": [2.096, 2.109, 2.121, 2.132, 2.143], "mean_distance_from_an_empty_site_of_O_to_its_neighbours_Å": [2.162, 2.173, 2.183, 2.195, 2.206]}, "(+1/0)_between_different_centres_above_the_valence_band_eV": [4.094, 4.059, 4.045, 4.046, 4.061], "(0/-1)_between_different_centres_above_the_valence_band_eV": [4.662, 4.592, 4.531, 4.479, 4.434]}, "uniaxial_stress_along_[1 0 0]": {"strain_%": [-1.0, 0.0, 1.0], "stress_GPa": [-2.48, 0.0, 2.59], "volume_change_per_unit_strain": 0.49, "band_gap_eV": [5.737, 5.718, 5.7], "charge_+1": {"change_in_formation_energy_meV": [-20, 0, 15], "the_same_at_the_conduction_band_meV": [-1, 0, -3], "mean_distance_from_Sc_to_its_6_nearest_O_Å": [2.119, 2.121, 2.122], "mean_distance_from_an_empty_site_of_O_to_its_neighbours_Å": [2.28, 2.284, 2.288]}, "charge_0": {"change_in_formation_energy_meV": [1, 0, -3], "mean_distance_from_Sc_to_its_6_nearest_O_Å": [2.143, 2.145, 2.147], "mean_distance_from_an_empty_site_of_O_to_its_neighbours_Å": [2.16, 2.164, 2.169]}, "charge_-1": {"change_in_formation_energy_meV": [40, 0, -43], "mean_distance_from_Sc_to_its_5_nearest_O_Å": [2.119, 2.121, 2.123], "mean_distance_from_an_empty_site_of_O_to_its_neighbours_Å": [2.18, 2.183, 2.187]}, "(+1/0)_between_different_centres_above_the_valence_band_eV": [4.066, 4.045, 4.026], "(0/-1)_between_different_centres_above_the_valence_band_eV": [4.57, 4.531, 4.491]}}, "run_times": ["HSE06 relaxation and search for lower states of the perfect supercell, in the DFT code (144 atoms): 42 s on one H200.", "HSE06 relaxation and search for lower states, in the DFT code, 3 runs (143 atoms): 45 to 47 s each on one H100.", "HSE06 relaxations and searches for lower states under strain of the perfect supercell, in the DFT code, 2 runs (144 atoms): 76 to 92 s each on one H200.", "HSE06 relaxations and searches for lower states under strain of the perfect supercell, in the DFT code (144 atoms): 138 s on one H100.", "HSE06 relaxations and searches for lower states under strain, in the DFT code, 3 runs (143 atoms): 259 to 344 s each on one H100.", "DD-r²SCAN relaxation and search for lower states of the perfect supercell, in the DFT code (144 atoms): 56 s on one H200.", "DD-r²SCAN relaxation and search for lower states, in the DFT code, 3 runs (143 atoms): 68 to 76 s each on one H100.", "r²SCAN relaxation and search for lower states of the perfect supercell, in the DFT code (144 atoms): 178 s on 16 vCPUs (AMD EPYC).", "r²SCAN relaxation and search for lower states, in the DFT code, 3 runs (143 atoms): 249 to 606 s each on 16 vCPUs (AMD EPYC 9755, Intel Xeon 6975P-C)."]}